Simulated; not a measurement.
{"series": "Adsorption of single atoms on bare α-Al₂O₃(0001)", "what_changes": "the element", "about": "These values are gathered from the members' own records, and the series may have further members that aren't given here. A pair of members is compared in the methods that have both. The methods disagree on it if two put it in opposite orders, each by more than any stated margin, and it's otherwise too close to tell if one is within that margin. Signs are counted likewise. A percentage is null where the mean size is within the margin. Agreement between methods doesn't show that they're right.", "quantities": [{"quantity": "adsorption energy, in eV", "methods_and_checks": ["Plane-wave PAW DFT, with one adsorbate in a periodic slab's cell. A learned potential proposed the poses, r²SCAN+rVV10 relaxed the best, and the other functionals took its lowest structure, which they relaxed again on metals and left as it was elsewhere, so another form may be lower in them. Each value is for the lowest structure found in which the adsorbate stays whole, counted from the clean slab and the free adsorbate, and is negative for binding. A member that reacted in every start, or in effect in its lowest structure, is missing. Reactions weren't searched for and no barrier was calculated, so a member with no remark on a lower product may be only metastable too. Members can also differ in their cell, as each one's coverage shows, and unlike surfaces in their slab's thickness and in how fully they're ended."], "members": [{"member": "H", "note": "0.7 per nm²; H bonded to the surface's O at 0.97 Å; its class is unchecked against measurements", "r²SCAN+rVV10": -1.2, "rev-vdW-DF2": -1.27, "RPBE-D3": -1.2, "HSE06-D3": -1.14, "ωB97M-V": -0.97}, {"member": "N", "note": "0.7 per nm²; N bonded to the surface's Al at 1.89 Å; its class is unchecked against measurements", "r²SCAN+rVV10": -0.99, "rev-vdW-DF2": -1.3, "RPBE-D3": -1.19, "HSE06-D3": -0.95, "ωB97M-V": -0.88}, {"member": "O", "note": "0.7 per nm²; O bonded to the surface's Al at 1.77 Å; its class is unchecked against measurements", "r²SCAN+rVV10": -2.04, "rev-vdW-DF2": -2.38, "RPBE-D3": -2.05, "HSE06-D3": -1.78, "ωB97M-V": -1.9}, {"member": "F", "note": "0.7 per nm²; F bonded to the surface's Al at 1.66 Å; its class is unchecked against measurements; its own record has a doubt", "r²SCAN+rVV10": -3.41, "rev-vdW-DF2": -3.84, "RPBE-D3": -3.61, "HSE06-D3": -2.61}, {"member": "S", "note": "0.7 per nm²; S bonded to the surface's Al at 2.20 Å; its class is unchecked against measurements", "r²SCAN+rVV10": -1.92, "rev-vdW-DF2": -2.04, "RPBE-D3": -1.88, "HSE06-D3": -1.95, "ωB97M-V": -1.89}, {"member": "Cl", "note": "0.7 per nm²; Cl bonded to the surface's Al at 2.13 Å; its class is unchecked against measurements; its own record has a doubt", "r²SCAN+rVV10": -1.9, "rev-vdW-DF2": -1.99, "RPBE-D3": -1.96, "HSE06-D3": -1.5}, {"member": "Br", "note": "0.7 per nm²; Br bonded to the surface's Al at 2.31 Å; its class is unchecked against measurements", "r²SCAN+rVV10": -1.41, "rev-vdW-DF2": -1.48, "RPBE-D3": -1.44, "HSE06-D3": -1.04, "ωB97M-V": -0.53}], "agreement": {"margin": 0.05, "all methods": {"on_each_member's_sign": {"agree": 7, "disagree": 0}, "on_each_pair's_order": {"agree": 16, "disagree": 4, "too_close_to_tell": 1}}, "rev-vdW-DF2 against r²SCAN+rVV10": {"on_each_member's_sign": {"agree": 7, "disagree": 0}, "on_each_pair's_order": {"agree": 19, "disagree": 0, "too_close_to_tell": 2}, "mean_difference": -0.204, "mean_absolute_difference_as_percent_of_the_mean_size": 11.1, "mean_absolute_difference_in_changes_between_members_as_percent_of_their_mean_size": 19.5}, "RPBE-D3 against r²SCAN+rVV10": {"on_each_member's_sign": {"agree": 7, "disagree": 0}, "on_each_pair's_order": {"agree": 19, "disagree": 0, "too_close_to_tell": 2}, "mean_difference": -0.0657, "mean_absolute_difference_as_percent_of_the_mean_size": 4.2, "mean_absolute_difference_in_changes_between_members_as_percent_of_their_mean_size": 12.4}, "HSE06-D3 against r²SCAN+rVV10": {"on_each_member's_sign": {"agree": 7, "disagree": 0}, "on_each_pair's_order": {"agree": 18, "disagree": 2, "too_close_to_tell": 1}, "mean_difference": 0.271, "mean_absolute_difference_as_percent_of_the_mean_size": 15.2, "mean_absolute_difference_in_changes_between_members_as_percent_of_their_mean_size": 37.2}, "ωB97M-V against r²SCAN+rVV10": {"on_each_member's_sign": {"agree": 5, "disagree": 0}, "on_each_pair's_order": {"agree": 7, "disagree": 2, "too_close_to_tell": 1}, "mean_difference": 0.278, "mean_absolute_difference_as_percent_of_the_mean_size": 18.4, "mean_absolute_difference_in_changes_between_members_as_percent_of_their_mean_size": 64.5}}}]}